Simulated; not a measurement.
{"formula": "EuScAs", "space_group": "I4/mmm", "property": "plasma frequency and Fermi velocity", "method": {"name": "r²SCAN", "program": "The DFT code and BoltzTraP2 26.3.1", "known_error": "In our tests on 28 metals, its plasma frequencies missed the measured ones by 13% in the median and were mostly too high, most of all in the magnets Fe and FeSn, at 1.7 and 2.6 times the measured."}, "notes": ["BoltzTraP2 interpolated the bands from 335 irreducible k-points. The sums over the Fermi surface are at 300 K, without spin–orbit coupling. The plasma frequency is Drude's, unscreened. All electrons are taken to have one mean free path λ, which isn't calculated. Correlations that make electrons heavier are left out.", "r²SCAN puts europium's filled 4f states too high, so the real crystal may be a semiconductor, with no Fermi surface.", "These are the figures of the magnetic order that is given, and can change much with that order.", "The remaining notes are on the crystal's structure and ground state.", "r²SCAN can make the volume of a compound of divalent Eu 5% too small.", "r²SCAN can give a metal moments that are too large, or that the real one lacks, and can choose the wrong order."], "caution": "The crystal's structure or ground state is in some doubt; see the notes after the results.", "values": {"plasma_frequency_eV": 1.93, "rms_fermi_velocity_1e5_m_per_s": 2.58, "resistivity_times_mean_free_path_1e-16_ohm_m2": 35.8, "lowest_plasma_frequency_eV": 1.44, "highest_plasma_frequency_eV": 2.13, "resistivity_times_mean_free_path_along_best_axis_1e-16_ohm_m2": 30.4, "resistivity_times_mean_free_path_along_worst_axis_1e-16_ohm_m2": 55.7, "spin_polarisation_of_current_percent": 56}, "structure": {"cell": {"a": 4.316, "c": 15.817}, "sites": [["Eu", "4e", 0, 0, 0.1785], ["Sc", "4c", 0, 0.5, 0], ["As", "4e", 0, 0, 0.3801]], "relaxed_in": "r²SCAN", "starting_structure": "a guess, made by putting other elements into another crystal's structure, and relaxing or resizing it with learned potentials"}, "ground_state": {"method": "r²SCAN", "program": "dft", "energy_above_hull_meV_per_atom": 0, "magnetic_order": "ferromagnetic"}, "notes_on_the_results": {"notes": ["The plasma frequency is 2.13 eV in the ab plane and 1.44 along c, with a root mean square of 1.93.", "The resistivity times λ is 30.4 × 10⁻¹⁶ Ω m² in the ab plane and 55.7 along c, with a harmonic mean of 35.8.", "The mean plasma frequency is 1.70 eV for the majority spin and 0.91 eV for the minority spin, which add in squares. In these sums the two spins have 0.47 and 0.06 states per eV and atom, with root-mean-square velocities of 2.41 and 3.67 × 10⁵ m/s. With one relaxation time, the current's spin polarisation is 56%, in favour of the majority spin.", "The remaining notes are on the crystal's structure and ground state.", "r²SCAN puts europium's filled 4f states too high, which often closes a gap, and then makes its magnetic order unreliable. In that functional the crystal's electrons nearly fill whole bands, so the real one may well be a semiconductor."]}, "run_times": {"this_property": ["r²SCAN single point with band energies (6 atoms, 576 k-points, bands at 60 k-points, spin-polarised): 46 s on 4 vCPUs (Intel Xeon).", "r²SCAN single point with band energies, 4 runs (6 atoms, 576 k-points, spin-polarised): from 12 s (bands at 320 k-points) to 22 s (bands at 161 k-points) on 16 vCPUs, summing to 73 s.", "BoltzTraP2, band interpolation and Boltzmann transport, 3 runs (6 atoms, 19 bands): from 7 s (60 irreducible k-points) to 11 s (335 irreducible k-points) on 4 vCPUs (AMD EPYC), summing to 27 s.", "Together these used 24 vCPU-minutes."]}}